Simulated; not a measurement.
{"series": "Adsorption of WCl5 on hydroxylated (0001) faces of semiconductors", "what_changes": "the compound", "about": "These values are gathered from the members' own records, and the series may have further members that aren't given here. A pair of members is compared in the methods that have both. The methods disagree on it if two put it in opposite orders, each by more than any stated margin, and it's otherwise too close to tell if one is within that margin. Signs are counted likewise. A percentage is null where the mean size is within the margin. Agreement between methods doesn't show that they're right.", "quantities": [{"quantity": "adsorption energy, in eV", "methods_and_checks": ["Plane-wave PAW DFT, with one adsorbate in a periodic slab's cell. A learned potential proposed the poses, r²SCAN+rVV10 relaxed the best, and the other functionals took its lowest structure, which they relaxed again on metals and left as it was elsewhere, so another form may be lower in them. Each value is for the lowest structure found in which the adsorbate stays whole, counted from the clean slab and the free adsorbate, and is negative for binding. A member that reacted in every start, or in effect in its lowest structure, is missing. Reactions weren't searched for and no barrier was calculated, so a member with no remark on a lower product may be only metastable too. Members can also differ in their cell, as each one's coverage shows, and unlike surfaces in their slab's thickness and in how fully they're ended."], "members": [{"member": "4H-SiC(0001), with one OH on each top Si atom", "note": "1.0 per nm²; no bond to the surface; its class is unchecked against measurements", "r²SCAN+rVV10": -0.46, "rev-vdW-DF2": -0.37, "RPBE-D3": -0.45, "HSE06-D3": -0.58, "ωB97M-V": -0.51}, {"member": "GaN(0001), with OH on three in four of the top Ga atoms and H₂O on the rest", "note": "1.0 per nm²; W bonded to the surface's O at 1.84 Å, hydrogen-bonded, with 2 O–H bonds of the slab opened; counted from a metastable form of the clean slab; the search also met a lower product of a reaction, at -2.25 eV in r²SCAN+rVV10; its class is unchecked against measurements", "r²SCAN+rVV10": -2.11, "rev-vdW-DF2": -1.84, "RPBE-D3": -1.59, "HSE06-D3": -2.38, "ωB97M-V": -2.02}, {"member": "hydroxylated wurtzite ZnO(0001), with 5.6 bridging OH per nm²", "note": "0.9 per nm²; W bonded to the surface's O at 1.75 Å, hydrogen-bonded, with 6 Zn–O and 1 O–H bonds of the slab opened; the search also met a lower product of a reaction, at -4.69 eV in r²SCAN+rVV10; its class is unchecked against measurements", "r²SCAN+rVV10": -4.66, "rev-vdW-DF2": -4.16, "RPBE-D3": -4.32, "HSE06-D3": -5.07, "ωB97M-V": -4.82}], "agreement": {"margin": 0.05, "all methods": {"on_each_member's_sign": {"agree": 3, "disagree": 0}, "on_each_pair's_order": {"agree": 3, "disagree": 0}}, "rev-vdW-DF2 against r²SCAN+rVV10": {"on_each_member's_sign": {"agree": 3, "disagree": 0}, "on_each_pair's_order": {"agree": 3, "disagree": 0}, "mean_difference": 0.287, "mean_absolute_difference_as_percent_of_the_mean_size": 11.9, "mean_absolute_difference_in_changes_between_members_as_percent_of_their_mean_size": 9.8}, "RPBE-D3 against r²SCAN+rVV10": {"on_each_member's_sign": {"agree": 3, "disagree": 0}, "on_each_pair's_order": {"agree": 3, "disagree": 0}, "mean_difference": 0.29, "mean_absolute_difference_as_percent_of_the_mean_size": 12.0, "mean_absolute_difference_in_changes_between_members_as_percent_of_their_mean_size": 12.1}, "HSE06-D3 against r²SCAN+rVV10": {"on_each_member's_sign": {"agree": 3, "disagree": 0}, "on_each_pair's_order": {"agree": 3, "disagree": 0}, "mean_difference": -0.267, "mean_absolute_difference_as_percent_of_the_mean_size": 11.1, "mean_absolute_difference_in_changes_between_members_as_percent_of_their_mean_size": 6.9}, "ωB97M-V against r²SCAN+rVV10": {"on_each_member's_sign": {"agree": 3, "disagree": 0}, "on_each_pair's_order": {"agree": 3, "disagree": 0}, "mean_difference": -0.04, "mean_absolute_difference_as_percent_of_the_mean_size": 4.1, "mean_absolute_difference_in_changes_between_members_as_percent_of_their_mean_size": 6.0}}}]}